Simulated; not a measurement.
{"material": "Pn-3m SiC₂N₄(111) on P3₁21 GaPO₄(0001)", "family": "junctions of semiconductors and insulators", "design": {"substrate": "GaPO4", "film": "SiC2N4", "fit": 1}, "method": "One abrupt interface between two stoichiometric slabs in vacuum, at 0 K, with the film strained to the substrate. Indices are on the axes of each space group's standard setting. Each crystal was relaxed beforehand in r²SCAN+rVV10 in VASP. The learned potential PET-MAD ranked its faces and endings, and with D3 chose the arrangement, and but for magnetic metals and some other magnets set the film's thinning and inner displacements and each slab's far face, which DFT holds as they are. r²SCAN+rVV10 in our DFT code (PAW, 480 eV, dipole correction) relaxed up to 6 Å on each side of the interface, and the same atoms of each slab alone, for up to three pairs of endings. The values are those of the pair with the highest work of separation less the cost of its two cuts, which is the potential's less what the bare slabs gain in DFT. That pair's bare substrate is then looked up in a table, made once beforehand, of the slabs that this library's calculations relaxed for the same cut of that face. The lowest in the same cell and on the same k-mesh is taken, unless one on another mesh, or in a smaller cell that tiles this one, is clearly lower. Any with more paired anions is passed over. The table's slab is run as it stands, in this cell and on this k-mesh, and here it's 0.40 J/m² lower than the search's own. So the work of separation, the substrate's bare levels and the dipole are that slab's. The field that carries the joined cell's band edges to the interface is still fitted with the search's own slab. That pair's bare film is then compared, by its shape, with a table, made once beforehand, of the substrates that this library's calculations relaxed for the same cut of its face. Here the most like of them lies clearly above the lowest in a cell that tiles this one, of those with no more paired anions. So the film is also started from that lowest slab, strained to fit, and relaxed and run in the same way as the search's. It ends 0.13 J/m² lower, so the work of separation, the film's bare levels and the dipole are that film's. The field that carries the film's band edges to the interface in the joined cell is still fitted with the search's own film. Band edges are those of the unstrained bulk crystals in HSE06, plus any spin–orbit shift, lined up by the atoms' potentials in each slab's middle, and followed to the interface along any field there. The spin–orbit shifts of GaPO₄ are from r²SCAN in VASP.", "check_against_measurements": {"summary": "The valence offsets were compared with published measurements on 103 pairs, whatever face was measured, and the conduction offsets on 40, many of them derived from measured gaps. They were 0.91 and 0.93 eV off (root mean square). Half of the valence offsets were within 0.38 eV, but 19 missed by over 1 eV, and the worst by 3.9 eV. Sorted afterwards, those with a face that is said to be made neutral by a partly filled plane, or with a warning of a field, did no better than predicting no change, and those with a gap of over 6 eV were about 1.2 eV off. The work and the dipole are unchecked. About a fifth of the library was added after this comparison: most of its magnets, ordered alloys and semimetals, every crystal of over 24 atoms, and those with Pr, Nd or a noble gas.", "properties": {"valence offset": {"bar": "missed, with a mean error in a change of 0.92 eV, against a bar of 0.35 and 1.76 for predicting no change", "least_change_taken_as_resolved": "0.95 eV"}, "conduction offset": {"bar": "missed, with a mean error in a change of 0.70 eV, against a bar of 0.35 and 1.42 for predicting no change", "least_change_taken_as_resolved": "0.95 eV"}}}, "warnings": ["Nothing tests how far the two crystals would react in time, or whether this interface could be grown. Other faces, endings or oxygen contents can give very different values."], "caution": "Some of these results are doubtful; see the notes after them.", "substrate": {"formula": "GaPO4", "space_group": "P3_121", "lattice_lengths_A": [4.842, 4.842, 11.032], "face": "(0001)", "cells_in_the_ending": 2, "outer_planes_before_relaxing": "Ga, O₂ at 0.6 Å, O₂ at 1.4 Å, P₂ at 1.8 Å", "on_the_relaxed_bare_face": "each element's outermost atom lies at a depth of 0.0 Å for O, 0.4 Å for Ga and 1.2 Å for P", "hse06_gap_eV": 6.71, "r2scan_rvv10_gap_without_spin_orbit_coupling_eV": 5.38, "spin_orbit_coupling_included": true, "bare_ionisation_energy_eV": 8.87, "bare_electron_affinity_eV": 2.15}, "film": {"formula": "SiC2N4", "space_group": "Pn-3m", "lattice_lengths_A": [6.639, 6.639, 6.639], "face": "(111)", "cells_in_the_ending": 1, "outer_planes_before_relaxing": "SiN, N₃ at 0.8 Å, C₄ at 1.2 Å, N₃ at 1.6 Å", "on_the_relaxed_bare_face": "each element's outermost atom lies at a depth of 0.0 Å for N, 0.7 Å for C and 0.8 Å for Si", "note": "The lattice lengths are the unstrained crystal's, and the bare levels the strained film's.", "hse06_gap_eV": 5.56, "r2scan_rvv10_gap_without_spin_orbit_coupling_eV": 4.79, "spin_orbit_coupling_included": false, "bare_ionisation_energy_eV": null, "bare_electron_affinity_eV": null}, "fit": "1 cell of SiC₂N₄(111) on 4 of GaPO₄(0001), with [1-10] along [2-1-10], in 81.2 Å² and 214 atoms; the film is strained by +3.1% and +3.1% in the plane and −4.4% along its normal", "values": {"valence_offset_eV": 1.88, "conduction_offset_eV": 0.73, "work_of_separation_J_per_m2": 1.13, "shortest_distance_across_A": 1.65, "interface_dipole_eV": null, "alignment": "staggered (type II), with the lower conduction edge in GaPO₄ and the higher valence edge in SiC₂N₄"}, "standard_errors": {}, "definitions": {"valence_offset_eV": "The film's valence edge less the substrate's.", "conduction_offset_eV": "The film's conduction edge less the substrate's.", "work_of_separation_J_per_m2": "The energy to part the interface into two relaxed slabs, with the film still strained.", "shortest_distance_across_A": "The shortest distance between an atom of the substrate and one of the film.", "interface_dipole_eV": "How far joining raises the film's levels against the substrate's, from where a common vacuum level puts them."}, "search": ["the learned potential PET-MAD, with D3's dispersion, relaxed 32 placings, and has a work of separation of 1.70 J/m² for this one, against its own bare slabs", "GaPO₄(0001) is made neutral by a partly filled outer plane, and ends, before relaxing and in 2 cells of its face, in Ga, O₂ at 0.6 Å, O₂ at 1.4 Å, P₂ at 1.8 Å", "SiC₂N₄ ends, before relaxing and in one cell of its face, in SiN, N₃ at 0.8 Å, C₄ at 1.2 Å, N₃ at 1.6 Å"], "other_endings": [], "bonding": "shortest distance across 1.65 Å (Si–O, the film's atom first); contacts within 1.17 times their covalent radii and 0.7 Å of both atoms' shortest: Si–O 1.2 per nm² at 1.65 Å, N–Ga 2.5 per nm² at 1.79–1.96 Å", "structure": {"cell_A": [[-4.842, 8.387, 0.0], [-4.842, -8.387, 0.0], [0.0, 0.0, 51.84]], "symbols": "Ga O O O O P P O O O O Ga Ga O O O O P P O O O O Ga Ga O O O O P P O O O O Ga Ga O O O O P P O O O O Ga Ga O O O O P P O O O O Ga Ga O O O O P P O O O O Ga Ga O O O O P P O O O O Ga Ga O O O O P P O O O O Ga Ga O O O O P P O O O O Ga Ga O O O O P P O O O O Ga Ga O O O O P P O O O O Ga Ga O O O O P P O O O O Ga N Si N N N C C C C N N N Si N N Si N N N C C C C N N N Si N N Si N N N C C C C N N N Si N N Si N N N C C C C N N N Si N N Si N N N C C C C N N N Si N", "substrate_atoms": 144, "positions_from_the_learned_potential_A": [[-5.22, 7.28, 7.91], [-3.88, -2.09, 6.65], [-6.32, 2.33, 6.9], [-1.69, -2.37, 7.93], [-4.09, 1.52, 8.01], [-3.26, -2.24, 7.94], [-5.54, 1.68, 8.1], [-1.22, 0.43, 8.59], [-6.32, 0.44, 8.57], [-3.64, -1.32, 9.13], [-6.1, 2.83, 9.21], [-2.67, 0.06, 9.82], [-7.44, -0.01, 9.92], [-3.65, 1.35, 10.6], [-8.47, 1.32, 10.6], [-1.68, -0.56, 11.3], [-6.52, -0.54, 11.4], [-5.94, 6.49, 11.79], [-5.94, -1.89, 11.79], [-4.47, -1.7, 12.18], [-6.89, 2.5, 12.18], [-1.82, -2.49, 12.99], [-4.24, 1.7, 12.99], [-3.52, -2.3, 13.62], [-5.94, 1.9, 13.62], [-1.77, 0.33, 14.26], [-6.62, 0.33, 14.26], [-3.56, -1.17, 15.07], [-5.98, 3.02, 15.07], [-2.66, -0.0, 15.46], [-7.5, -0.0, 15.46], [-3.56, 1.17, 15.86], [-8.4, 1.17, 15.86], [-1.77, -0.33, 16.67], [-6.62, -0.33, 16.67], [-5.94, 6.49, 17.3], [-5.94, -1.9, 17.3], [-4.24, -1.7, 17.93], [-6.67, 2.49, 17.93], [-2.05, -2.5, 18.75], [-4.47, 1.7, 18.75], [-3.51, -2.3, 19.14], [-5.94, 1.89, 19.14], [-1.66, 0.52, 19.53], [-6.5, 0.52, 19.53], [-3.67, -1.37, 20.35], [-6.09, 2.82, 20.35], [-2.65, -0.0, 20.98], [-7.49, -0.0, 20.98], [-3.67, 1.37, 21.61], [-8.51, 1.37, 21.61], [-1.66, -0.52, 22.42], [-6.5, -0.52, 22.42], [-1.11, -1.89, 22.82], [-6.0, -1.91, 22.84], [-4.54, -1.73, 23.29], [-6.9, 2.52, 23.25], [-1.87, -2.49, 24.02], [-4.28, 1.7, 24.03], [-3.56, -2.48, 24.61], [-5.98, 1.82, 24.67], [-1.69, 0.14, 25.26], [-6.69, 0.24, 25.17], [-3.65, -1.25, 26.11], [-5.77, 2.78, 26.23], [-2.44, -0.21, 26.57], [-7.57, 0.08, 26.47], [-3.29, 1.04, 26.95], [-8.44, 1.2, 26.81], [-1.65, -0.78, 27.66], [-6.47, -0.23, 27.57], [-5.17, -1.43, 27.3], [-7.64, 3.09, 7.91], [-1.46, 2.1, 6.65], [-3.89, 6.53, 6.9], [-4.11, -6.56, 7.93], [-6.51, -2.68, 8.01], [-5.68, -6.44, 7.94], [-7.96, -2.51, 8.1], [-3.64, -3.77, 8.59], [-3.9, 4.63, 8.57], [-6.06, -5.52, 9.13], [-8.52, -1.36, 9.21], [-5.1, -4.14, 9.82], [-5.02, 4.18, 9.92], [-6.07, -2.84, 10.6], [-6.05, 5.52, 10.6], [-4.11, -4.75, 11.3], [-4.1, 3.66, 11.4], [-8.36, 2.3, 11.79], [-3.51, 2.3, 11.79], [-2.05, 2.5, 12.18], [-4.47, 6.69, 12.18], [-4.24, -6.69, 12.99], [-6.67, -2.49, 12.99], [-1.1, 1.9, 13.62], [-3.52, 6.09, 13.62], [-4.19, -3.86, 14.26], [-4.19, 4.53, 14.26], [-5.98, -5.37, 15.07], [-8.4, -1.17, 15.07], [-5.08, -4.19, 15.46], [-5.08, 4.19, 15.46], [-5.98, -3.02, 15.86], [-5.98, 5.37, 15.86], [-4.19, -4.53, 16.67], [-4.19, 3.86, 16.67], [-8.36, 2.3, 17.3], [-3.52, 2.3, 17.3], [-1.82, 2.49, 17.93], [-4.24, 6.69, 17.93], [-4.47, -6.69, 18.75], [-6.89, -2.5, 18.75], [-1.09, 1.89, 19.14], [-3.51, 6.09, 19.14], [-4.08, -3.67, 19.53], [-4.08, 4.72, 19.53], [-6.09, -5.56, 20.35], [-8.51, -1.37, 20.35], [-5.07, -4.19, 20.98], [-5.07, 4.19, 20.98], [-6.09, -2.82, 21.61], [-6.09, 5.56, 21.61], [-4.08, -4.72, 22.42], [-4.08, 3.67, 22.42], [-3.52, -6.09, 22.82], [-3.53, 2.29, 22.83], [-2.07, 2.47, 23.29], [-4.49, 6.7, 23.24], [-4.26, -6.71, 24.01], [-6.78, -2.54, 23.99], [-1.08, 1.76, 24.68], [-3.58, 6.15, 24.73], [-4.05, -4.09, 25.3], [-4.54, 4.7, 25.3], [-5.98, -5.44, 26.2], [-8.32, -1.27, 26.24], [-4.89, -4.26, 26.59], [-4.96, 4.01, 26.58], [-5.83, -3.0, 26.67], [-5.86, 4.89, 27.52], [-4.17, -4.51, 27.84], [-3.75, 3.75, 27.48], [-2.43, 2.52, 27.59], [-5.01, -1.21, 45.19], [-4.98, 4.37, 43.54], [-3.45, 3.84, 43.65], [-6.22, 3.33, 43.7], [-5.29, 5.96, 43.69], [-4.99, -1.22, 44.01], [-2.5, 3.07, 43.65], [-7.36, 2.87, 43.69], [-5.11, 7.17, 43.67], [-1.53, 2.38, 43.71], [-3.59, -6.01, 43.75], [-0.15, -0.03, 43.72], [-4.98, -6.81, 43.15], [-4.95, -1.24, 42.75], [-4.95, -6.8, 41.51], [-4.96, -1.23, 41.13], [-3.57, -2.04, 40.51], [-6.35, -2.04, 40.5], [-4.95, 0.38, 40.51], [-4.96, -6.81, 40.31], [-2.54, -2.64, 40.31], [-7.37, -2.64, 40.31], [-4.96, 1.56, 40.31], [-6.35, 5.16, 40.06], [-3.56, 5.16, 40.06], [-4.96, 2.75, 40.06], [-4.96, 4.36, 39.53], [-4.96, -6.82, 39.11], [-4.96, 4.37, 37.85], [-4.96, -6.82, 37.43], [-8.4, 0.76, 36.9], [-1.51, 0.76, 36.89], [-4.95, -5.21, 36.9], [-4.96, 4.37, 36.65], [-7.38, 0.16, 36.65], [-2.53, 0.16, 36.65], [-4.96, -4.03, 36.65], [-6.35, -0.43, 36.4], [-3.56, -0.43, 36.4], [-4.96, -2.84, 36.39], [-4.96, -1.23, 35.86], [-4.96, 4.36, 35.44], [-4.96, -1.23, 34.19], [-4.96, 4.36, 33.77], [-3.56, 3.55, 33.23], [-6.35, 3.55, 33.23], [-4.95, 5.97, 33.24], [-4.96, -1.22, 32.98], [-2.54, 2.96, 32.99], [-7.37, 2.96, 32.98], [-4.96, 7.16, 32.98], [-1.5, 2.36, 32.81], [-3.56, -6.04, 32.84], [-0.1, -0.04, 32.81], [-4.94, -6.83, 32.26], [-4.98, -1.2, 31.77], [-4.86, -6.84, 30.56], [-5.72, -0.74, 30.32], [-4.53, -1.48, 29.15], [-7.21, -1.51, 30.13], [-5.74, 0.94, 30.17], [-5.73, -6.36, 29.86], [-3.46, -2.1, 29.41], [-8.28, -2.04, 29.91], [-5.81, 2.13, 29.93], [-2.46, -2.69, 29.64], [-4.51, 5.8, 29.75], [-5.84, 3.32, 29.75], [-5.82, 4.91, 29.17], [-1.78, 2.57, 29.26]], "relaxed_positions_A": [[-5.22, 7.28, 7.91], [-3.88, -2.09, 6.65], [-6.32, 2.33, 6.9], [-1.69, -2.37, 7.93], [-4.09, 1.52, 8.01], [-3.26, -2.24, 7.94], [-5.54, 1.68, 8.1], [-1.22, 0.43, 8.59], [-6.32, 0.44, 8.57], [-3.64, -1.32, 9.13], [-6.1, 2.83, 9.21], [-2.67, 0.06, 9.82], [-7.44, -0.01, 9.92], [-3.65, 1.35, 10.6], [-8.47, 1.32, 10.6], [-1.68, -0.56, 11.3], [-6.52, -0.54, 11.4], [-5.94, 6.49, 11.79], [-5.94, -1.89, 11.79], [-4.47, -1.7, 12.18], [-6.89, 2.5, 12.18], [-1.82, -2.49, 12.99], [-4.24, 1.7, 12.99], [-3.52, -2.3, 13.62], [-5.94, 1.9, 13.62], [-1.77, 0.33, 14.26], [-6.62, 0.33, 14.26], [-3.56, -1.17, 15.07], [-5.98, 3.02, 15.07], [-2.66, 0.0, 15.46], [-7.5, 0.0, 15.46], [-3.56, 1.17, 15.86], [-8.4, 1.17, 15.86], [-1.77, -0.33, 16.67], [-6.62, -0.33, 16.67], [-5.94, 6.49, 17.3], [-5.94, -1.9, 17.3], [-4.24, -1.7, 17.93], [-6.67, 2.49, 17.93], [-2.05, -2.5, 18.75], [-4.47, 1.7, 18.75], [-3.51, -2.3, 19.14], [-5.94, 1.89, 19.14], [-1.66, 0.52, 19.53], [-6.5, 0.52, 19.53], [-3.67, -1.37, 20.35], [-6.09, 2.82, 20.35], [-2.65, 0.0, 20.98], [-7.49, 0.0, 20.98], [-3.67, 1.37, 21.61], [-8.51, 1.37, 21.61], [-1.66, -0.52, 22.42], [-6.5, -0.52, 22.42], [-1.11, -1.9, 22.83], [-6.0, -1.91, 22.84], [-4.53, -1.73, 23.28], [-6.91, 2.52, 23.25], [-1.87, -2.5, 24.02], [-4.28, 1.7, 24.03], [-3.57, -2.48, 24.6], [-5.98, 1.82, 24.67], [-1.71, 0.13, 25.24], [-6.68, 0.23, 25.16], [-3.67, -1.25, 26.1], [-5.79, 2.8, 26.22], [-2.46, -0.21, 26.55], [-7.56, 0.08, 26.46], [-3.31, 1.04, 26.93], [-8.43, 1.22, 26.79], [-1.67, -0.77, 27.65], [-6.46, -0.23, 27.56], [-5.18, -1.46, 27.3], [-7.64, 3.09, 7.91], [-1.46, 2.1, 6.65], [-3.89, 6.53, 6.9], [-4.11, -6.56, 7.93], [-6.51, -2.68, 8.01], [-5.68, -6.44, 7.94], [-7.96, -2.51, 8.1], [-3.64, -3.77, 8.59], [-3.9, 4.63, 8.57], [-6.06, -5.52, 9.13], [-8.52, -1.36, 9.21], [-5.1, -4.14, 9.82], [-5.02, 4.18, 9.92], [-6.07, -2.84, 10.6], [-6.05, 5.52, 10.6], [-4.11, -4.75, 11.3], [-4.1, 3.66, 11.4], [-8.36, 2.3, 11.79], [-3.51, 2.3, 11.79], [-2.05, 2.5, 12.18], [-4.47, 6.69, 12.18], [-4.24, -6.69, 12.99], [-6.67, -2.49, 12.99], [-1.1, 1.9, 13.62], [-3.52, 6.09, 13.62], [-4.19, -3.86, 14.26], [-4.19, 4.53, 14.26], [-5.98, -5.37, 15.07], [-8.4, -1.17, 15.07], [-5.08, -4.19, 15.46], [-5.08, 4.19, 15.46], [-5.98, -3.02, 15.86], [-5.98, 5.37, 15.86], [-4.19, -4.53, 16.67], [-4.19, 3.86, 16.67], [-8.36, 2.3, 17.3], [-3.52, 2.3, 17.3], [-1.82, 2.49, 17.93], [-4.24, 6.69, 17.93], [-4.47, -6.69, 18.75], [-6.89, -2.5, 18.75], [-1.09, 1.89, 19.14], [-3.51, 6.09, 19.14], [-4.08, -3.67, 19.53], [-4.08, 4.72, 19.53], [-6.09, -5.56, 20.35], [-8.51, -1.37, 20.35], [-5.07, -4.19, 20.98], [-5.07, 4.19, 20.98], [-6.09, -2.82, 21.61], [-6.09, 5.56, 21.61], [-4.08, -4.72, 22.42], [-4.08, 3.67, 22.42], [-3.52, -6.09, 22.82], [-3.53, 2.29, 22.84], [-2.07, 2.47, 23.29], [-4.49, 6.7, 23.25], [-4.27, -6.72, 24.0], [-6.77, -2.54, 23.99], [-1.08, 1.75, 24.67], [-3.57, 6.15, 24.73], [-4.08, -4.09, 25.26], [-4.52, 4.69, 25.3], [-5.97, -5.45, 26.2], [-8.33, -1.25, 26.23], [-4.9, -4.26, 26.57], [-4.96, 4.01, 26.58], [-5.86, -3.02, 26.65], [-5.85, 4.91, 27.51], [-4.15, -4.46, 27.81], [-3.75, 3.74, 27.48], [-2.43, 2.51, 27.58], [-4.99, -1.19, 45.2], [-4.97, 4.39, 43.54], [-3.44, 3.85, 43.65], [-6.2, 3.34, 43.71], [-5.28, 5.98, 43.69], [-4.97, -1.21, 44.01], [-2.48, 3.09, 43.65], [-7.34, 2.89, 43.7], [-5.09, 7.19, 43.67], [-1.51, 2.4, 43.71], [-3.57, -6.0, 43.76], [-0.14, -0.02, 43.72], [-4.96, -6.8, 43.15], [-4.93, -1.22, 42.76], [-4.93, -6.78, 41.51], [-4.94, -1.22, 41.13], [-3.55, -2.03, 40.51], [-6.33, -2.02, 40.5], [-4.93, 0.39, 40.51], [-4.94, -6.8, 40.31], [-2.52, -2.62, 40.31], [-7.35, -2.62, 40.31], [-4.94, 1.58, 40.31], [-6.34, 5.17, 40.06], [-3.54, 5.17, 40.06], [-4.94, 2.76, 40.06], [-4.94, 4.37, 39.53], [-4.94, -6.81, 39.11], [-4.94, 4.38, 37.85], [-4.94, -6.81, 37.43], [-8.39, 0.77, 36.9], [-1.49, 0.77, 36.9], [-4.94, -5.2, 36.9], [-4.94, 4.38, 36.65], [-7.36, 0.17, 36.65], [-2.51, 0.17, 36.65], [-4.94, -4.01, 36.65], [-6.34, -0.42, 36.4], [-3.54, -0.42, 36.4], [-4.94, -2.83, 36.4], [-4.94, -1.22, 35.86], [-4.94, 4.37, 35.45], [-4.94, -1.21, 34.19], [-4.94, 4.37, 33.77], [-3.54, 3.57, 33.23], [-6.33, 3.56, 33.23], [-4.94, 5.99, 33.24], [-4.94, -1.21, 32.98], [-2.52, 2.97, 32.99], [-7.35, 2.97, 32.98], [-4.94, 7.17, 32.98], [-1.48, 2.37, 32.81], [-3.54, -6.03, 32.84], [-0.09, -0.03, 32.81], [-4.92, -6.81, 32.26], [-4.97, -1.2, 31.77], [-4.86, -6.81, 30.58], [-5.7, -0.76, 30.32], [-4.54, -1.49, 29.15], [-7.2, -1.52, 30.13], [-5.75, 0.92, 30.16], [-5.72, -6.32, 29.86], [-3.46, -2.12, 29.4], [-8.27, -2.07, 29.91], [-5.81, 2.11, 29.92], [-2.46, -2.71, 29.61], [-4.49, 5.77, 29.76], [-5.84, 3.31, 29.74], [-5.81, 4.9, 29.16], [-1.76, 2.59, 29.24]], "largest_force_eV_per_A": 0.051}, "notes_on_the_results": {"warnings": ["GaPO₄'s bare levels, and so the dipole, are those of its partly filled plane, and may be far from a real surface's. So may the line-up, where the crystals hardly bond.", "Alone, the slab of SiC₂N₄ has states deep in its gap, as a face that isn't fully reconstructed does. Its bare levels, the dipole and the work may therefore be far from a real surface's, and so may the line-up where the crystals hardly bond.", "The joined cell has rearranged, moving an atom of Ga in GaPO₄ by 1.3 Å and an atom of N in SiC₂N₄ by 2.2 Å, and another search could end elsewhere.", "Alone, the slab of GaPO₄ has rearranged, moving an atom of Ga by 3.9 Å. Its bare levels are that slab's, and the work is measured against it.", "Alone, the slab of SiC₂N₄ has rearranged, moving an atom of N by 2.8 Å. Its bare levels are that slab's, and the work is measured against it.", "The joined cell is the search's own, and wasn't started again from the lower bare slabs, so it may not be the lowest. A lower one would have a higher work, and could have another line-up and dipole.", "The comparison with measurements had each search's own bare slabs and joined cell, so it doesn't test a work that is found this way."], "why_null": "Values of bare_ionisation_energy_eV, bare_electron_affinity_eV and interface_dipole_eV that aren't known to be sound are left out."}, "run_times": ["structure search with the learned potential PET-MAD and D3 (214 atoms): 902 s on 16 vCPUs (AMD EPYC).", "r²SCAN+rVV10 potentials and edges of a bulk crystal in our DFT code, 2 runs (14 to 18 atoms): 5 to 11 s each on 16 vCPUs (AMD EPYC).", "HSE06 band edges of a bulk crystal in our DFT code, 2 runs (14 to 18 atoms): 7 to 16 s each on 16 vCPUs (AMD EPYC).", "r²SCAN+rVV10 relaxation of a slab in our DFT code, 3 runs (70 to 214 atoms): 47 to 297 s each on 16 vCPUs (AMD EPYC, Intel Xeon).", "r²SCAN+rVV10 single point of a slab in our DFT code (214 atoms): 189 s on 60 vCPUs (Intel Xeon).", "r²SCAN+rVV10 single point of a slab in our DFT code, 2 runs (70 to 144 atoms): 38 to 166 s each on 16 vCPUs (AMD EPYC, Intel Xeon).", "r²SCAN+rVV10 single point of the table's slab in our DFT code (144 atoms): 92 s on 16 vCPUs (AMD EPYC).", "r²SCAN+rVV10 relaxation of the film that starts from the table's slab in our DFT code (70 atoms): 76 s on 16 vCPUs (Intel Xeon).", "r²SCAN+rVV10 single point of the film that starts from the table's slab in our DFT code (70 atoms): 145 s on 16 vCPUs (Intel Xeon).", "HSE06 band edges of GaPO₄, at listed points and over the zone, in our DFT code (18 atoms): 26 s on 16 vCPUs (AMD EPYC).", "HSE06 band edges of SiC₂N₄, at listed points and over the zone, in our DFT code (14 atoms): 13 s on 16 vCPUs (AMD EPYC)."]}